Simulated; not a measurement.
{"formula": "Mn4Ni4GeSi3", "space_group": "Pm", "property": "Bader charges", "method": {"name": "r²SCAN, with Bader's analysis of the density", "program": "our DFT code", "known_error": "In our tests on over 100 crystals, our DFT code's and VASP's mean charges of an element differed by 0.01 e in the median, and by about 0.3 e at most, in perchlorates, where our DFT code's match a calculation with all the electrons."}, "notes": ["Sites are numbered by element in the order of the structure's list, and are given only where an element's atoms differ by 0.05 e or more.", "A Bader charge is not an oxidation state: in a salt it's usually smaller, and in an alloy it also counts how the atoms share the space.", "Our own script averages the atoms' charges, and gives any maximum of the density on a bond between two like atoms of a non-metal or metalloid to those atoms.", "Electrons between the atoms, as in an electride, count as an atom's unless the density has a maximum there.", "The remaining notes are on the crystal's structure and ground state.", "r²SCAN can give a metal moments that are too large, or that the real one lacks, and can choose the wrong order.", "r²SCAN's large moments on Mn made several metals' volumes over 5% too large in our tests."], "structure": {"cell": {"a": 5.989, "b": 3.556, "c": 6.903, "beta": 90.27}, "sites": [["Mn", "1a", 0, 0, 0], ["Mn", "1a", 0.4963, 0, 0.1529], ["Mn", "1b", 0.064, 0.5, 0.6497], ["Mn", "1b", 0.5504, 0.5, 0.4909], ["Ni", "1a", 0.3778, 0, 0.764], ["Ni", "1a", 0.888, 0, 0.3774], ["Ni", "1b", 0.1674, 0.5, 0.2625], ["Ni", "1b", 0.6619, 0.5, 0.8913], ["Ge", "1a", 0.7659, 0, 0.6938], ["Si", "1a", 0.2627, 0, 0.4505], ["Si", "1b", 0.2888, 0.5, 0.9538], ["Si", "1b", 0.7885, 0.5, 0.1959]], "relaxed_in": "r²SCAN", "starting_structure": "a guess, made by putting other elements into another crystal's structure, and relaxing or resizing it with learned potentials"}, "values": {"mean_charges_e": {"Mn": 0.69, "Ni": -0.52, "Ge": -0.42, "Si": -0.09}, "charges_of_unlike_sites_e": {"Ni1": -0.51, "Ni2": -0.52, "Ni3": -0.58, "Ni4": -0.48, "Si1": -0.13, "Si2": -0.09, "Si3": -0.05}, "mean_basin_volumes_Å3": {"Mn": 11.0, "Ni": 12.3, "Ge": 15.0, "Si": 13.0}}, "ground_state": {"method": "r²SCAN", "program": "our DFT code", "energy_above_hull_meV_per_atom": 6, "magnetic_order": "ferromagnetic"}, "run_times": {"this_property": ["Our DFT code, r²SCAN single point with Bader charges (12 atoms, 600 k-points, spin-polarised): 2.0 min on 16 vCPUs (AMD EPYC)."]}}